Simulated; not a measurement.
{"formula": "Y4FeCl4", "space_group": "C2/c", "property": "magnetic ground state among collinear orders", "method": {"name": "r²SCAN+rVV10", "program": "dft", "known_error": "On insulators without a U in our tests, it told rightly whether a magnet has a net moment or is an antiferromagnet in 124 of 135, missed measured ordered moments by 0.4 μB on average, and gave an order to 9 of 22 that really have none. Its competing phases and elements may have used any of our builds. Put on one zero, their energies agreed within 0.13 meV per atom in nine of ten, but about one magnetic run in fifty ended in another state."}, "notes": ["The moments are spins alone, and a site's is that within a sphere whose radius is about 0.4 of its atom's shortest bond.", "A label such as Y1 counts that element's sites, in the structure's order.", "Without a U, the gap in r²SCAN+rVV10 of a compound with moments on an open d shell can be several times too narrow."], "caution": "Some of these results are doubtful; see the notes after them.", "values": {"magnetic_order": "antiferromagnetic", "kind_of_order_is_decided_in_this_method": true, "net_moment_μB_per_formula_unit": 0.0, "site_moments_μB": {"Y1": [0.2, -0.2], "Y2": [0.21, -0.21], "Fe": [2.18, -2.18]}, "list_of_orders": [{"order": "the ground state's order (spins opposed in none of the Fe–Fe pairs at 3.25 Å and all at 8.42 Å)", "energy_meV_per_magnetic_atom": -5.7}, {"order": "spins opposed in none of the Fe–Fe pairs at 3.25 Å and half at 8.42 Å", "energy_meV_per_magnetic_atom": -2.9}, {"order": "parallel spins on Fe", "energy_meV_per_magnetic_atom": 0}, {"order": "spins opposed in half of the Fe–Fe pairs at 3.25 Å and all at 8.42 Å", "energy_meV_per_magnetic_atom": 65}, {"order": "spins opposed in all of the Fe–Fe pairs at 3.25 Å and none at 8.42 Å", "energy_meV_per_magnetic_atom": 82}]}, "structure": {"cell": {"a": 11.958, "b": 11.843, "c": 6.491, "beta": 90.9}, "sites": [["Y", "8f", 0.0778, 0.1842, 0.4869], ["Y", "8f", 0.1811, 0.0773, 0.0078], ["Fe", "4e", 0, 0.9914, 0.25], ["Cl", "8f", 0.1211, 0.3035, 0.1048], ["Cl", "8f", 0.1947, 0.3853, 0.6059]], "relaxed_in": "r²SCAN+rVV10", "starting_structure": "a guess, made by putting other elements into a known structure and scaling its cell"}, "ground_state": {"method": "r²SCAN+rVV10", "program": "dft", "energy_above_hull_meV_per_atom": 37}, "notes_on_the_results": {"notes": ["By their coarse meshes of k-points, the list's energies can be several meV off.", "Spins are parallel out to 6.49 Å, and opposed in all of the Fe–Fe pairs at 8.42 Å and in all at 8.85 Å. The spins form alternating (100) layers, 6.0 Å apart. The pairs that Cl bridges at over 140° are Y–Cl–Y at 5.48 Å (149°) and 5.52 Å (153°), all opposed.", "This is the lowest state found from 15 collinear starts. The list's distances and energies, per Fe, are from rougher runs with fewer k-points, on the structure relaxed from parallel spins. With the full k-points, and relaxed only where that promised a gain, this state lies 5.0 meV per Fe below the state whose large Fe spins are parallel. Relaxing this order promised next to no gain, so its structure is the one to which the parallel start relaxed. The list leaves out further states, from +65 up."]}}